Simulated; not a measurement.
{"material": "I4₁/a BaMoO₄(001) on I-42m Cu₂WS₄(001)", "family": "junctions of semiconductors and insulators", "design": {"substrate": "Cu2WS4", "film": "BaMoO4", "fit": 1}, "method": "One abrupt interface between two stoichiometric slabs in vacuum, at 0 K, with the film strained to the substrate. Indices are on the axes of each space group's standard setting. Each crystal was relaxed beforehand in r²SCAN+rVV10 in VASP. The learned potential PET-MAD ranked its faces and endings, and with D3 chose the arrangement, and but for magnetic metals and some other magnets set the film's thinning and inner displacements and each slab's far face, which DFT holds as they are. r²SCAN+rVV10 in our DFT code (PAW, 480 eV, dipole correction) relaxed up to 6 Å on each side of the interface, and the same atoms of each slab alone, for up to three pairs of endings. The values are those of the pair with the highest work of separation less the cost of its two cuts, which is the potential's less what the bare slabs gain in DFT. Band edges are those of the unstrained bulk crystals in HSE06, plus any spin–orbit shift from r²SCAN in VASP, lined up by the atoms' potentials in each slab's middle, and followed to the interface along any field there.", "check_against_measurements": {"summary": "The valence offsets were compared with published measurements on 103 pairs, whatever face was measured, and the conduction offsets on 40, many of them derived from measured gaps. They were 0.91 and 0.93 eV off (root mean square). Half of the valence offsets were within 0.38 eV, but 19 missed by over 1 eV, and the worst by 3.9 eV. Sorted afterwards, those with a face that is said to be made neutral by a partly filled plane, or with a warning of a field, did no better than predicting no change, and those with a gap of over 6 eV were about 1.2 eV off. The work and the dipole are unchecked. About a fifth of the library was added after this comparison: most of its magnets, ordered alloys and semimetals, every crystal of over 24 atoms, and those with Pr, Nd or a noble gas.", "properties": {"valence offset": {"bar": "missed, with a mean error in a change of 0.92 eV, against a bar of 0.35 and 1.76 for predicting no change", "least_change_taken_as_resolved": "0.95 eV"}, "conduction offset": {"bar": "missed, with a mean error in a change of 0.70 eV, against a bar of 0.35 and 1.42 for predicting no change", "least_change_taken_as_resolved": "0.95 eV"}}}, "known_limit": "Our DFT code often warns that a k-mesh, which is shifted off Γ, lacks the crystal's symmetry. For 107 bulk crystals with that warning, the HSE06 gaps were within 0.1 eV of VASP's. Its effect on the slabs is untested.", "warnings": ["Nothing tests how far the two crystals would react in time, or whether this interface could be grown. Other faces, endings or oxygen contents can give very different values."], "substrate": {"formula": "Cu2WS4", "space_group": "I-42m", "lattice_lengths_A": [5.397, 5.397, 10.104], "face": "(001)", "cells_in_the_ending": 1, "outer_planes_before_relaxing": "S₂, Cu₂W at 1.3 Å, S₂ at 2.6 Å", "on_the_relaxed_bare_face": "each element's outermost atom lies at a depth of 0.0 Å for S, 1.3 Å for W and 1.3 Å for Cu", "hse06_gap_eV": 2.3, "r2scan_rvv10_gap_without_spin_orbit_coupling_eV": 1.61, "spin_orbit_coupling_included": true, "bare_ionisation_energy_eV": 6.33, "bare_electron_affinity_eV": 4.02}, "film": {"formula": "BaMoO4", "space_group": "I4_1/a", "lattice_lengths_A": [5.588, 5.588, 12.626], "face": "(001)", "cells_in_the_ending": 1, "outer_planes_before_relaxing": "O₂, BaMo at 1.0 Å, O₂ at 2.0 Å", "on_the_relaxed_bare_face": "each element's outermost atom lies at a depth of 0.0 Å for O, 0.9 Å for Ba and 1.0 Å for Mo", "note": "The lattice lengths are the unstrained crystal's, and the bare levels the strained film's.", "hse06_gap_eV": 5.52, "r2scan_rvv10_gap_without_spin_orbit_coupling_eV": 4.45, "spin_orbit_coupling_included": true, "bare_ionisation_energy_eV": 7.98, "bare_electron_affinity_eV": 2.45}, "fit": "1 cell of BaMoO₄(001) on 1 of Cu₂WS₄(001), with [010] along [100], in 29.1 Å² and 64 atoms; the film is strained by −3.4% and −3.4% in the plane and +3.0% along its normal", "values": {"valence_offset_eV": -1.37, "conduction_offset_eV": 1.85, "work_of_separation_J_per_m2": 0.37, "shortest_distance_across_A": 3.04, "interface_dipole_eV": 0.28, "alignment": "straddling (type I), with the lower conduction edge in Cu₂WS₄ and the higher valence edge in Cu₂WS₄"}, "standard_errors": {}, "definitions": {"valence_offset_eV": "The film's valence edge less the substrate's.", "conduction_offset_eV": "The film's conduction edge less the substrate's.", "work_of_separation_J_per_m2": "The energy to part the interface into two relaxed slabs, with the film still strained.", "shortest_distance_across_A": "The shortest distance between an atom of the substrate and one of the film.", "interface_dipole_eV": "How far joining raises the film's levels against the substrate's, from where a common vacuum level puts them."}, "search": ["the learned potential PET-MAD, with D3's dispersion, relaxed 32 placings, and has a work of separation of 0.37 J/m² for this one", "Cu₂WS₄ ends, before relaxing and in one cell of its face, in S₂, Cu₂W at 1.3 Å, S₂ at 2.6 Å", "BaMoO₄ ends, before relaxing and in one cell of its face, in O₂, BaMo at 1.0 Å, O₂ at 2.0 Å"], "other_endings": [], "bonding": "shortest distance across 3.04 Å (O–S, the film's atom first); contacts within 1.17 times their covalent radii and 0.7 Å of both atoms' shortest: Ba–S 6.9 per nm² at 3.54–3.63 Å", "structure": {"cell_A": [[5.397, 0.0, 0.0], [0.0, 5.397, 0.0], [0.0, 0.0, 51.2]], "symbols": "S S Cu Cu W S S S S Cu Cu W S S S S Cu Cu W S S S S Cu Cu W S S O O Ba Mo O O O O Ba Mo O O O O Ba Mo O O O O Ba Mo O O O O Ba Mo O O O O Ba Mo O O", "substrate_atoms": 28, "positions_from_the_learned_potential_A": [[3.99, 3.99, 6.52], [1.41, 1.41, 6.52], [0.0, 2.69, 7.82], [2.7, 0.0, 7.82], [2.7, 2.7, 7.81], [1.41, 3.98, 9.11], [3.98, 1.41, 9.11], [1.29, 1.29, 11.64], [4.11, 4.11, 11.64], [2.7, 0.0, 12.93], [0.0, 2.7, 12.93], [0.0, 0.0, 12.93], [4.11, 1.29, 14.22], [1.29, 4.11, 14.22], [3.99, 3.99, 16.69], [1.41, 1.41, 16.69], [0.0, 2.7, 17.98], [2.7, 0.0, 17.98], [2.7, 2.7, 17.98], [1.41, 3.99, 19.27], [3.99, 1.41, 19.27], [1.3, 1.28, 21.78], [4.11, 4.12, 21.78], [2.71, 0.0, 23.1], [0.0, 2.7, 23.06], [0.01, 5.4, 23.07], [4.13, 1.29, 24.37], [1.28, 4.09, 24.36], [3.38, 1.2, 44.68], [2.03, 4.07, 44.68], [0.01, 2.63, 43.74], [2.71, 5.33, 43.67], [4.03, 4.63, 42.71], [1.39, 0.64, 42.7], [1.43, 3.32, 41.48], [3.99, 1.95, 41.48], [0.01, 5.33, 40.47], [2.71, 2.63, 40.46], [2.0, 1.38, 39.44], [3.42, 3.89, 39.44], [0.72, 3.88, 38.24], [4.7, 1.38, 38.24], [2.71, 5.33, 37.22], [0.01, 2.63, 37.21], [1.26, 1.92, 36.19], [4.15, 3.34, 36.19], [4.15, 0.64, 34.98], [1.26, 4.62, 34.99], [2.71, 2.63, 33.96], [0.01, 5.33, 33.96], [4.7, 4.07, 32.94], [0.72, 1.19, 32.94], [3.42, 1.19, 31.74], [2.0, 4.08, 31.73], [0.01, 2.62, 30.71], [2.73, 5.32, 30.71], [4.03, 4.67, 29.72], [1.48, 0.65, 29.68], [1.5, 3.41, 28.62], [4.1, 1.94, 28.4], [0.08, 5.32, 27.41], [2.73, 2.7, 27.55], [1.93, 1.54, 26.52], [3.36, 4.0, 26.56]], "relaxed_positions_A": [[3.99, 3.99, 6.52], [1.41, 1.41, 6.52], [0.0, 2.69, 7.82], [2.7, 0.0, 7.82], [2.7, 2.7, 7.81], [1.41, 3.98, 9.11], [3.98, 1.41, 9.11], [1.29, 1.29, 11.64], [4.11, 4.11, 11.64], [2.7, 0.0, 12.93], [0.0, 2.7, 12.93], [0.0, 0.0, 12.93], [4.11, 1.29, 14.22], [1.29, 4.11, 14.22], [3.99, 3.99, 16.69], [1.41, 1.41, 16.69], [0.0, 2.7, 17.98], [2.7, 0.0, 17.98], [2.7, 2.7, 17.98], [1.41, 3.99, 19.27], [3.99, 1.41, 19.27], [1.3, 1.28, 21.77], [4.1, 4.11, 21.77], [2.7, 0.0, 23.08], [-0.0, 2.69, 23.05], [0.0, 5.39, 23.06], [4.12, 1.29, 24.36], [1.29, 4.09, 24.34], [3.39, 1.2, 44.66], [2.03, 4.07, 44.66], [0.01, 2.63, 43.72], [2.71, 5.33, 43.65], [4.04, 4.63, 42.69], [1.39, 0.64, 42.69], [1.43, 3.32, 41.46], [3.99, 1.95, 41.46], [0.01, 5.33, 40.45], [2.71, 2.63, 40.45], [2.0, 1.38, 39.43], [3.42, 3.89, 39.43], [0.72, 3.88, 38.23], [4.7, 1.38, 38.22], [2.71, 5.33, 37.2], [0.01, 2.63, 37.2], [1.26, 1.92, 36.17], [4.15, 3.34, 36.18], [4.15, 0.64, 34.97], [1.26, 4.62, 34.97], [2.71, 2.63, 33.95], [0.01, 5.33, 33.95], [4.7, 4.07, 32.92], [0.72, 1.19, 32.92], [3.42, 1.19, 31.72], [2.0, 4.08, 31.72], [0.02, 2.62, 30.71], [2.73, 5.32, 30.69], [4.04, 4.66, 29.7], [1.49, 0.67, 29.66], [1.51, 3.42, 28.63], [4.1, 1.94, 28.4], [0.08, 5.32, 27.43], [2.73, 2.7, 27.56], [1.92, 1.55, 26.52], [3.37, 3.99, 26.55]], "largest_force_eV_per_A": 0.06}, "notes_on_the_results": {"warnings": ["In the slab of BaMoO₄, the elements' potentials have shifted from the bulk's by amounts that differ by 0.33 eV, and their mean places its edges."]}, "run_times": ["structure search with the learned potential PET-MAD and D3 (64 atoms): 130 s on 16 vCPUs (AMD EPYC).", "r²SCAN+rVV10 potentials and edges of a bulk crystal in our DFT code, 2 runs (7 to 12 atoms): 6 to 9 s each on 16 vCPUs (AMD EPYC).", "HSE06 band edges of a bulk crystal in our DFT code, 2 runs (7 to 12 atoms): 9 to 12 s each on 16 vCPUs (AMD EPYC).", "r²SCAN+rVV10 relaxation of a slab in our DFT code, 3 runs (28 to 64 atoms): 28 to 162 s each on 16 vCPUs (AMD EPYC, Intel Xeon).", "r²SCAN+rVV10 single point of a slab in our DFT code, 3 runs (28 to 64 atoms): 10 to 42 s each on 16 vCPUs (AMD EPYC)."]}